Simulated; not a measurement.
{"reaction": "NbBr5 + Si2H6 → NbHBr4 + SiH3SiH2Br", "what": "Exchange of ligands in the gas: Br on Nb changes places with H on the Si of Si2H6.", "about": "One reaction of two uncharged molecules in the gas. The first is a precursor for atomic layer or chemical vapour deposition, a fragment of one or the product of its earlier exchanges, and the other a co-reactant, etchant, by-product or radical that it may meet. Such reactions run where doses overlap, and are only analogues of those on a surface. The reaction was listed by rule, so the same pair may react faster in another way, and its molecules may never have been made. Each is taken as a monomer, though some, such as BH3 and many of Al's, dimerise. Formulas show which atoms are joined, and no multiple bonds.", "method": {"program": "PySCF 2.15.1, in Gaussian basis sets with density fitting. Elements beyond Kr have scalar-relativistic core potentials, and lighter ones no relativity.", "search": "The learned potential OrbMol-v2 searched each molecule's shapes, conformers and spins. It sought the path from random guesses with the bonds half made, and by drawing the free molecules together, and followed each saddle down on both sides. Isomers of one complex are taken to interconvert freely.", "structures": "The lowest few forms of each molecule and the lowest path's saddles were relaxed in ωB97X-D3(BJ), in def2-TZVP with def2-SVP on C and H. So were that path's intermediates, and the reactants' complex and the deepest one where the potential binds them by over 34 kJ/mol, in one whole spin. That functional also gave the harmonic vibrations (by finite differences), the dipoles, the Mayer bond orders and the Hirshfeld charges, whose free atoms are spherical, spin-restricted Hartree–Fock ones.", "energies": "Single points on those structures in def2-TZVPD, with no counterpoise correction. ωB97M-V is the main method, and each molecule has the spin that is lowest in it. Open shells are unrestricted, and so is a singlet saddle, pair's complex or molecule with a partly filled d shell, where ωB97X-D3(BJ) finds that lower. Those states were tested for stability only in that functional, from which the others start. The d⁰ molecules of Cr, Ru and Os were tested too, unless a doubt says otherwise, but are taken as open shells only where all four functionals prefer that by 8 kJ/mol or more, since exact exchange favours it. Other singlet molecules are restricted and untested. r²SCAN has no exact exchange, and usually puts barriers too low. Spin–orbit coupling is left out, but for the levels of free O, OH and halogen atoms, which are from separate first-order PBE0 runs in our DFT code.", "CCSD(T)": "On restricted Hartree–Fock orbitals with a frozen core, in def2-TZVPP, plus MP2's change on going to def2-QZVPP. It isn't extrapolated to a complete basis. Transition metals' outer s and p shells, and the d shells of Ga to Br and In to I, are correlated in these valence bases with no counterpoise correction, which overbinds their saddles and complexes (by up to 26 kJ/mol, or 39%, in a few tests in MP2).", "thermal_terms": "Ideal gases at 1 bar, of rigid rotors with unscaled harmonic vibrations, each in one conformer. The entropy of modes under about 100 cm⁻¹ is damped by Grimme's formula. All the methods share these terms.", "rates": "Transition-state theory from the free reactants over each saddle, with Eckart's tunnelling. That is in series with their meeting, as hard spheres 5 Å across, and with the products' parting, by detailed balance with such a meeting (or for a single product, with its falling apart at kT/h). They're forward rates, in the limit of high pressure, with any complex in a steady state. An error of 10 kJ/mol changes one eightfold at 300 °C. The shared entropies' error can be tenfold too, and isn't in the spread."}, "known_errors": ["Against measurements on small molecules, ωB97M-V missed three of our five marks. Its reaction enthalpies are off by 7 kJ/mol on average (8%) in 27 cases with no transition metal, which passed, and by 20 (24%) in 14 with one, which missed. Its 16 rates of abstraction are off threefold on average, which passed. Its 12 other rates are off twentyfold, and their changes between like cases by 106%, which missed. The worst are its only two of transition metals: Ti(NMe2)4 with NH3 is ten million times too slow, for no known reason, and Fe(CO)4 with H2, which changes spin, 20,000 times too fast. Its 20 activation energies are off by 7 kJ/mol (42%), which missed. In that order CCSD(T), which lacks that Ti case, is off by 6%, 16%, elevenfold, eightfold and 21%. Four more cases have no calculated rate. Nearly all the rates are of silanes and germanes, and none is of Mo, W, Ru, Rh or Ir, nor of an exchange between centres, a silylation, an addition to an oxo or a transfer of O.", "In 47 random cases with a rate, most of them small, a separate search from other random starts gave one over ten times higher in 1 (2%), by 300,000 times, and over ten times lower in 2.", "DFT refines only the potential's lowest saddle for a stage, unless that fails. "], "molecules": {"NbBr5": {"spin": "singlet", "reacting_bonds": ["Nb–Br 2.45 Å, order 1.16"], "charges_e": ["Nb +0.61"], "dipole_D": 0.01, "symmetry_number": 6}, "Si2H6": {"spin": "singlet", "reacting_bonds": ["Si–H 1.49 Å, order 0.95"], "charges_e": ["Si +0.20"], "dipole_D": 0.0, "symmetry_number": 6}, "NbHBr4": {"spin": "singlet", "reacting_bonds": ["Nb–H 1.69 Å, order 0.94"], "charges_e": ["Nb +0.59"], "dipole_D": 0.37, "symmetry_number": 2}, "SiH3SiH2Br": {"spin": "singlet", "reacting_bonds": ["Si–Br 2.23 Å, order 1.11"], "charges_e": ["Si +0.22"], "dipole_D": 1.51, "symmetry_number": 1}}, "reaction_enthalpy_at_298_K_kJ_mol": {"ωB97M-V": 0.8, "PW6B95-D3(BJ)": 17.6, "PBE0-D3(BJ)": 12.2, "r²SCAN-D4": 21.1, "CCSD(T)": 13.4, "range": "20.3 kJ/mol, 156% of their mean size", "signs": "too near zero to tell"}, "of_which_zero_point_kJ_mol": 2.8, "reaction_entropy_at_298_K_J_mol_K": 27.9, "ωB97M-V_reaction_free_energy_at_1_bar_kJ_mol": {"100 °C": -9.7, "200 °C": -12.3, "300 °C": -15.0, "400 °C": -17.6}, "paths": [{"whole_spin": "singlet", "tries": 192, "path": "The lowest found. A lower one may exist.", "stages": [{"saddle_between": "the reactants' complex and the products' complex, by descents in DFT", "imaginary_mode_cm-1": "139i", "enthalpy_over_the_free_reactants_at_298_K_kJ_mol": {"ωB97M-V": 56.9, "PW6B95-D3(BJ)": 51.4, "PBE0-D3(BJ)": 50.6, "r²SCAN-D4": 65.7, "range": "15.1 kJ/mol, 27% of their mean size", "signs": "agree"}, "of_which_zero_point_kJ_mol": 5.5, "entropy_at_298_K_J_mol_K": -165.4, "parting": ["Nb–Br 2.73 Å, order 0.59", "Si–H 1.77 Å, order 0.29"], "forming": ["Nb–H 1.77 Å, order 0.60", "Si–Br 2.46 Å, order 0.65"], "other_bonds_between_the_two": ["Nb–Si 3.26 Å, order 0.22"], "charge_on_the_first_reactants_atoms_e": 0.05, "structure_Å": "Nb 0.00 0.00 0.00; Br 0.45 -2.41 0.23; Br -2.08 -0.45 1.71; Br 1.79 0.27 -1.58; Br 0.92 0.91 2.03; Br -1.27 1.87 -0.90; Si -3.34 -3.52 1.20; H -3.96 -4.64 0.43; H -4.30 -2.99 2.19; H -2.13 -4.03 1.90; Si -2.70 -1.81 -0.25; H -1.42 -0.71 -0.78; H -3.79 -0.93 -0.70; H -2.13 -2.49 -1.45"}]}], "rates": {"°C": [100, 200, 300, 400], "log10_rate_constant_cm3_per_molecule_and_s": {"ωB97M-V": [-23.1, -21.3, -20.2, -19.3], "PW6B95-D3(BJ)": [-22.3, -20.7, -19.6, -18.9], "PBE0-D3(BJ)": [-22.2, -20.6, -19.6, -18.8], "r²SCAN-D4": [-24.3, -22.3, -21.0, -20.0], "range": [2.1, 1.7, 1.4, 1.2]}, "ωB97M-V_log10_chance_per_collision": [-13.6, -11.9, -10.7, -9.9], "ωB97M-V_limited_at_300_°C_by": "a saddle", "ωB97M-V_tunnelling_factor_at_the_highest_saddle": [1.0, 1.0, 1.0, 1.0]}, "run_times": ["search over shapes, conformers and spins, with the learned potential OrbMol-v2, 4 runs (6 to 8 atoms): 16 to 20 s each on 4 vCPUs (AMD EPYC, Intel Xeon).", "ωB97X-D3(BJ) relaxations and vibrations, and single points in four functionals, in PySCF, 2 runs (6 atoms): 526 to 955 s each on 8 vCPUs (AMD EPYC, Intel Xeon).", "ωB97X-D3(BJ) relaxations and vibrations, and single points in four functionals, in PySCF, 2 runs (8 atoms): 60 to 182 s each on 4 vCPUs (AMD EPYC).", "search for a reaction's path, with the learned potential OrbMol-v2, 2 runs (14 atoms): 276 to 397 s each on 16 vCPUs (AMD EPYC, Intel Xeon).", "ωB97X-D3(BJ) saddle search and vibrations, and single points in four functionals, in PySCF (14 atoms): 9,200 s on 16 vCPUs (AMD EPYC).", "CCSD(T) in a triple-zeta basis, and MP2 in that and a quadruple-zeta one, in PySCF (6 atoms): 1,318 s on 32 vCPUs (AMD EPYC).", "CCSD(T) in a triple-zeta basis, and MP2 in that and a quadruple-zeta one, in PySCF (8 atoms): 59 s on 4 vCPUs (AMD EPYC).", "CCSD(T) in a triple-zeta basis, and MP2 in that and a quadruple-zeta one, in PySCF (6 atoms): 1,187 s on 16 vCPUs (AMD EPYC).", "CCSD(T) in a triple-zeta basis, and MP2 in that and a quadruple-zeta one, in PySCF (8 atoms): 141 s on 8 vCPUs (Intel Xeon)."]}